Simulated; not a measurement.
{"series": "Adsorption of the chlorosilanes on fluorinated rutile GeO₂(110), with 5.6 terminal F and 5.6 bridging F per nm²", "what_changes": "the number of Cl", "about": "These values are gathered from the members' own records, and the series may have further members that aren't given here. A pair of members is compared in the methods that have both. The methods disagree on it if two put it in opposite orders, each by more than any stated margin, and it's otherwise too close to tell if one is within that margin. Signs are counted likewise. A percentage is null where the mean size is within the margin. Agreement between methods doesn't show that they're right.", "quantities": [{"quantity": "adsorption energy, in eV", "methods_and_checks": ["Plane-wave PAW DFT, with one adsorbate in a periodic slab's cell. A learned potential proposed the poses, r²SCAN+rVV10 relaxed the best, and the other functionals took its lowest structure, which they relaxed again on metals and left as it was elsewhere, so another form may be lower in them. Each value is for the lowest structure found in which the adsorbate stays whole, counted from the clean slab and the free adsorbate, and is negative for binding. A member that reacted in every start, or in effect in its lowest structure, is missing. Reactions weren't searched for and no barrier was calculated, so a member with no remark on a lower product may be only metastable too. Members can also differ in their cell, as each one's coverage shows, and unlike surfaces in their slab's thickness and in how fully they're ended."], "members": [{"member": "SiH4", "note": "0.9 per nm²; no bond to the surface; its class is unchecked against measurements; its own record has a doubt", "r²SCAN+rVV10": -0.19, "rev-vdW-DF2": -0.17, "RPBE-D3": -0.17, "HSE06-D3": -0.23, "ωB97M-V": -0.21}, {"member": "SiH2Cl2", "note": "0.9 per nm²; no bond to the surface; the search also met a lower product of a reaction, at -1.27 eV in r²SCAN+rVV10; its class is unchecked against measurements", "r²SCAN+rVV10": -0.36, "rev-vdW-DF2": -0.31, "RPBE-D3": -0.3, "HSE06-D3": -0.42, "ωB97M-V": -0.38}, {"member": "SiCl4", "note": "0.9 per nm²; no bond to the surface; its class is unchecked against measurements", "r²SCAN+rVV10": -0.38, "rev-vdW-DF2": -0.31, "RPBE-D3": -0.32, "HSE06-D3": -0.45, "ωB97M-V": -0.41}], "agreement": {"margin": 0.05, "all methods": {"on_each_member's_sign": {"agree": 3, "disagree": 0}, "on_each_pair's_order": {"agree": 2, "disagree": 0, "too_close_to_tell": 1}}, "rev-vdW-DF2 against r²SCAN+rVV10": {"on_each_member's_sign": {"agree": 3, "disagree": 0}, "on_each_pair's_order": {"agree": 2, "disagree": 0, "too_close_to_tell": 1}, "mean_difference": 0.0467, "mean_absolute_difference_as_percent_of_the_mean_size": 15.1, "mean_absolute_difference_in_changes_between_members_as_percent_of_their_mean_size": 26.3}, "RPBE-D3 against r²SCAN+rVV10": {"on_each_member's_sign": {"agree": 3, "disagree": 0}, "on_each_pair's_order": {"agree": 2, "disagree": 0, "too_close_to_tell": 1}, "mean_difference": 0.0467, "mean_absolute_difference_as_percent_of_the_mean_size": 15.1, "mean_absolute_difference_in_changes_between_members_as_percent_of_their_mean_size": 21.1}, "HSE06-D3 against r²SCAN+rVV10": {"on_each_member's_sign": {"agree": 3, "disagree": 0}, "on_each_pair's_order": {"agree": 2, "disagree": 0, "too_close_to_tell": 1}, "mean_difference": -0.0567, "mean_absolute_difference_as_percent_of_the_mean_size": 18.3, "mean_absolute_difference_in_changes_between_members_as_percent_of_their_mean_size": 15.8}, "ωB97M-V against r²SCAN+rVV10": {"on_each_member's_sign": {"agree": 3, "disagree": 0}, "on_each_pair's_order": {"agree": 2, "disagree": 0, "too_close_to_tell": 1}, "mean_difference": -0.0233, "mean_absolute_difference_as_percent_of_the_mean_size": 7.5, "mean_absolute_difference_in_changes_between_members_as_percent_of_their_mean_size": 5.3}}}]}